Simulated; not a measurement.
{"material": "Pbam Bi₂Al₄O₉(010) on F-43m GaP(110)", "family": "junctions of semiconductors and insulators", "design": {"substrate": "GaP", "film": "Bi2Al4O9", "fit": 1}, "method": "One abrupt interface between two stoichiometric slabs in vacuum, at 0 K, with the film strained to the substrate. Indices are on the axes of each space group's standard setting. Each crystal was relaxed beforehand in r²SCAN+rVV10 in VASP. The learned potential PET-MAD ranked its faces and endings, and with D3 chose the arrangement, and but for magnetic metals and some other magnets set the film's thinning and inner displacements and each slab's far face, which DFT holds as they are. r²SCAN+rVV10 in our DFT code (PAW, 480 eV, dipole correction) relaxed up to 6 Å on each side of the interface, and the same atoms of each slab alone, for up to three pairs of endings. The values are those of the pair with the highest work of separation less the cost of its two cuts, which is the potential's less what the bare slabs gain in DFT. Band edges are those of the unstrained bulk crystals in HSE06, plus any spin–orbit shift from r²SCAN in VASP, lined up by the atoms' potentials in each slab's middle, and followed to the interface along any field there.", "check_against_measurements": {"summary": "The valence offsets were compared with published measurements on 103 pairs, whatever face was measured, and the conduction offsets on 40, many of them derived from measured gaps. They were 0.91 and 0.93 eV off (root mean square). Half of the valence offsets were within 0.38 eV, but 19 missed by over 1 eV, and the worst by 3.9 eV. Sorted afterwards, those with a face that is said to be made neutral by a partly filled plane, or with a warning of a field, did no better than predicting no change, and those with a gap of over 6 eV were about 1.2 eV off. The work and the dipole are unchecked. About a fifth of the library was added after this comparison: most of its magnets, ordered alloys and semimetals, every crystal of over 24 atoms, and those with Pr, Nd or a noble gas.", "properties": {"valence offset": {"bar": "missed, with a mean error in a change of 0.92 eV, against a bar of 0.35 and 1.76 for predicting no change", "least_change_taken_as_resolved": "0.95 eV"}, "conduction offset": {"bar": "missed, with a mean error in a change of 0.70 eV, against a bar of 0.35 and 1.42 for predicting no change", "least_change_taken_as_resolved": "0.95 eV"}}}, "known_limit": "Our DFT code often warns that a k-mesh, which is shifted off Γ, lacks the crystal's symmetry. For 107 bulk crystals with that warning, the HSE06 gaps were within 0.1 eV of VASP's. Its effect on the slabs is untested.", "warnings": ["Only those faces of Bi₂Al₄O₉ that have small cells were tried, so it may have one of lower energy.", "Nothing tests how far the two crystals would react in time, or whether this interface could be grown. Other faces, endings or oxygen contents can give very different values."], "substrate": {"formula": "GaP", "space_group": "F-43m", "lattice_lengths_A": [5.434, 5.434, 5.434], "face": "(110)", "cells_in_the_ending": 1, "outer_planes_before_relaxing": "GaP, GaP at 1.9 Å", "on_the_relaxed_bare_face": "each element's outermost atom lies at a depth of 0.0 Å for P and 0.6 Å for Ga", "hse06_gap_eV": 2.21, "r2scan_rvv10_gap_without_spin_orbit_coupling_eV": 1.79, "spin_orbit_coupling_included": true, "bare_ionisation_energy_eV": 5.75, "bare_electron_affinity_eV": 3.53}, "film": {"formula": "Bi2Al4O9", "space_group": "Pbam", "lattice_lengths_A": [7.695, 8.102, 5.677], "face": "(010)", "cells_in_the_ending": 1, "outer_planes_before_relaxing": "Bi, O₂ at 0.3 Å, Al at 1.4 Å, O₂ at 2.1 Å", "on_the_relaxed_bare_face": "each element's outermost atom lies at a depth of 0.0 Å for Bi, 0.2 Å for O and 1.6 Å for Al", "note": "The lattice lengths are the unstrained crystal's, and the bare levels the strained film's.", "hse06_gap_eV": 3.86, "r2scan_rvv10_gap_without_spin_orbit_coupling_eV": 3.17, "spin_orbit_coupling_included": true, "bare_ionisation_energy_eV": 6.4, "bare_electron_affinity_eV": 2.54}, "fit": "1 cell of Bi₂Al₄O₉(010) on 2 of GaP(110), with [001] along [001], in 41.8 Å² and 115 atoms; the film is strained by −0.1% and −4.3% in the plane and +1.5% along its normal", "values": {"valence_offset_eV": -1.98, "conduction_offset_eV": -0.33, "work_of_separation_J_per_m2": 0.5, "shortest_distance_across_A": 1.91, "interface_dipole_eV": -1.32, "alignment": "staggered (type II), with the lower conduction edge in Bi₂Al₄O₉ and the higher valence edge in GaP"}, "standard_errors": {}, "definitions": {"valence_offset_eV": "The film's valence edge less the substrate's.", "conduction_offset_eV": "The film's conduction edge less the substrate's.", "work_of_separation_J_per_m2": "The energy to part the interface into two relaxed slabs, with the film still strained.", "shortest_distance_across_A": "The shortest distance between an atom of the substrate and one of the film.", "interface_dipole_eV": "How far joining raises the film's levels against the substrate's, from where a common vacuum level puts them."}, "search": ["the learned potential PET-MAD, with D3's dispersion, relaxed 32 placings, and has a work of separation of 0.48 J/m² for this one", "GaP ends, before relaxing and in one cell of its face, in GaP, GaP at 1.9 Å", "Bi₂Al₄O₉ ends, before relaxing and in one cell of its face, in Bi, O₂ at 0.3 Å, Al at 1.4 Å, O₂ at 2.1 Å"], "other_endings": [], "bonding": "shortest distance across 1.91 Å (O–Ga, the film's atom first); contacts within 1.17 times their covalent radii and 0.7 Å of both atoms' shortest: O–Ga 2.4 per nm² at 1.91 Å, Bi–P 2.4 per nm² at 2.78 Å", "structure": {"cell_A": [[0.0, 5.434, 0.0], [-7.685, 0.0, 0.0], [0.0, 0.0, 56.0]], "symbols": "Ga P Ga P Ga P Ga P Ga P Ga P Ga P Ga P Ga P Ga P Ga P Ga P Ga P Ga P Ga P Ga P Ga P Ga P Ga P Ga P Bi O O Al O O Al Al O O O Al Bi O O O O Bi Al O O Al Al O O O Al Bi O O O O Bi Al O O Al Al O O O Al Bi O O O O Bi Al O O Al Al O O O Al Bi O O O O Bi Al O O Al Al O O O Al O O Bi", "substrate_atoms": 40, "positions_from_the_learned_potential_A": [[-1.93, 2.34, 8.18], [-3.85, 1.2, 7.58], [-3.84, 0.0, 9.63], [-1.92, 4.08, 9.71], [-1.92, 2.7, 11.64], [-3.84, 1.34, 11.6], [-3.84, 0.0, 13.54], [-1.92, 4.08, 13.54], [-1.92, 2.72, 15.46], [-3.84, 1.36, 15.46], [-3.84, 0.0, 17.38], [-1.92, 4.08, 17.38], [-1.92, 2.72, 19.3], [-3.84, 1.36, 19.3], [-3.82, 5.41, 21.19], [-1.9, 4.06, 21.24], [-1.88, 2.77, 23.23], [-3.81, 1.41, 23.06], [-3.73, 5.13, 24.6], [-2.0, 3.87, 25.34], [-5.77, 2.34, 8.18], [-0.01, 1.2, 7.58], [-0.0, 0.0, 9.63], [-5.77, 4.08, 9.71], [-5.76, 2.7, 11.64], [-0.0, 1.34, 11.6], [0.0, 0.0, 13.54], [-5.76, 4.08, 13.54], [-5.76, 2.72, 15.46], [0.0, 1.36, 15.46], [0.0, 0.0, 17.38], [-5.76, 4.08, 17.38], [-5.76, 2.72, 19.3], [0.0, 1.36, 19.3], [-0.02, 0.03, 21.27], [-5.78, 4.09, 21.18], [-5.79, 2.68, 23.05], [-0.03, 1.32, 23.27], [-0.1, 5.2, 25.17], [-5.74, 4.1, 24.87], [-2.18, 2.04, 48.42], [-1.3, 3.82, 48.23], [-0.92, 1.05, 47.17], [-1.48, 4.86, 46.85], [-3.25, 4.92, 46.55], [-3.44, 2.21, 46.69], [-4.17, 0.81, 45.69], [-4.17, 3.57, 45.69], [-0.66, 4.38, 45.38], [-5.28, 2.18, 45.19], [-5.38, 4.89, 45.35], [-6.91, 4.78, 44.48], [-1.37, 2.23, 44.45], [-3.18, 3.51, 44.14], [-3.2, 0.79, 44.13], [-7.01, 0.75, 43.41], [-6.96, 3.45, 43.33], [-5.34, 2.08, 43.05], [-2.96, 4.87, 43.02], [-1.34, 4.84, 42.38], [-1.38, 2.13, 42.26], [-0.26, 3.53, 41.69], [-0.26, 0.73, 41.69], [-4.1, 4.84, 41.69], [-6.83, 2.13, 41.13], [-6.88, 4.84, 40.99], [-5.25, 4.85, 40.38], [-2.85, 2.12, 40.32], [-1.23, 3.49, 40.0], [-1.23, 0.78, 40.0], [-5.07, 0.78, 39.27], [-5.07, 3.49, 39.27], [-6.69, 2.13, 38.95], [-1.4, 4.85, 38.89], [-3.03, 4.85, 38.28], [-2.99, 2.13, 38.15], [-4.11, 0.73, 37.58], [-4.1, 3.53, 37.58], [-0.26, 4.85, 37.58], [-5.22, 2.13, 37.01], [-5.17, 4.85, 36.87], [-6.8, 4.85, 36.26], [-1.52, 2.13, 36.21], [-3.14, 3.48, 35.89], [-3.14, 0.77, 35.89], [-6.98, 0.77, 35.15], [-6.98, 3.48, 35.16], [-5.36, 2.13, 34.84], [-2.96, 4.84, 34.78], [-1.33, 4.85, 34.17], [-1.38, 2.13, 34.03], [-0.26, 3.53, 33.47], [-0.26, 0.73, 33.47], [-4.1, 4.84, 33.47], [-6.84, 2.12, 32.86], [-6.87, 4.85, 32.78], [-5.26, 4.82, 32.16], [-2.86, 2.17, 32.12], [-1.21, 3.5, 31.75], [-1.25, 0.8, 31.81], [-5.05, 0.75, 31.04], [-5.06, 3.48, 31.02], [-6.83, 2.04, 30.7], [-1.32, 4.89, 30.66], [-2.87, 4.82, 29.82], [-2.93, 2.11, 29.98], [-4.06, 0.72, 29.5], [-4.07, 3.49, 29.48], [-7.59, 5.16, 29.7], [-4.83, 2.09, 28.59], [-5.01, 4.84, 28.56], [-6.79, 4.73, 28.23], [-7.32, 0.39, 26.9], [-7.17, 3.11, 27.72], [-5.81, 2.0, 26.7]], "relaxed_positions_A": [[-1.93, 2.34, 8.18], [-3.85, 1.2, 7.58], [-3.84, 0.0, 9.63], [-1.92, 4.08, 9.71], [-1.92, 2.7, 11.64], [-3.84, 1.34, 11.6], [-3.84, 0.0, 13.54], [-1.92, 4.08, 13.54], [-1.92, 2.72, 15.46], [-3.84, 1.36, 15.46], [-3.84, 0.0, 17.38], [-1.92, 4.08, 17.38], [-1.92, 2.72, 19.3], [-3.84, 1.36, 19.3], [-3.83, 5.41, 21.2], [-1.91, 4.06, 21.24], [-1.89, 2.78, 23.24], [-3.8, 1.41, 23.09], [-3.72, 5.13, 24.61], [-1.99, 3.87, 25.35], [-5.77, 2.34, 8.18], [-0.01, 1.2, 7.58], [-0.0, 0.0, 9.63], [-5.77, 4.08, 9.71], [-5.76, 2.7, 11.64], [-0.0, 1.34, 11.6], [0.0, 0.0, 13.54], [-5.76, 4.08, 13.54], [-5.76, 2.72, 15.46], [0.0, 1.36, 15.46], [0.0, 0.0, 17.38], [-5.76, 4.08, 17.38], [-5.76, 2.72, 19.3], [0.0, 1.36, 19.3], [-0.02, 0.03, 21.27], [-5.78, 4.08, 21.2], [-5.8, 2.67, 23.07], [-0.04, 1.33, 23.28], [-0.1, 5.21, 25.16], [-5.74, 4.11, 24.88], [-2.18, 2.04, 48.43], [-1.3, 3.83, 48.24], [-0.92, 1.05, 47.18], [-1.48, 4.86, 46.86], [-3.25, 4.92, 46.56], [-3.44, 2.22, 46.7], [-4.17, 0.81, 45.7], [-4.17, 3.57, 45.7], [-0.66, 4.38, 45.39], [-5.28, 2.19, 45.2], [-5.38, 4.9, 45.36], [-6.9, 4.78, 44.49], [-1.37, 2.23, 44.46], [-3.17, 3.51, 44.15], [-3.2, 0.8, 44.14], [-7.01, 0.76, 43.42], [-6.96, 3.46, 43.34], [-5.34, 2.08, 43.06], [-2.96, 4.88, 43.03], [-1.34, 4.85, 42.39], [-1.38, 2.13, 42.27], [-0.26, 3.53, 41.7], [-0.26, 0.73, 41.7], [-4.1, 4.84, 41.7], [-6.83, 2.14, 41.14], [-6.88, 4.85, 41.0], [-5.24, 4.85, 40.39], [-2.85, 2.13, 40.33], [-1.22, 3.49, 40.01], [-1.22, 0.79, 40.01], [-5.07, 0.79, 39.28], [-5.07, 3.49, 39.28], [-6.69, 2.13, 38.96], [-1.4, 4.85, 38.9], [-3.03, 4.85, 38.29], [-2.98, 2.14, 38.16], [-4.1, 0.73, 37.59], [-4.1, 3.53, 37.59], [-0.26, 4.85, 37.59], [-5.22, 2.13, 37.02], [-5.17, 4.85, 36.88], [-6.8, 4.85, 36.27], [-1.52, 2.13, 36.22], [-3.13, 3.48, 35.9], [-3.14, 0.78, 35.9], [-6.98, 0.78, 35.16], [-6.98, 3.48, 35.17], [-5.36, 2.14, 34.85], [-2.96, 4.85, 34.79], [-1.33, 4.85, 34.18], [-1.38, 2.13, 34.04], [-0.26, 3.53, 33.48], [-0.26, 0.73, 33.48], [-4.1, 4.84, 33.48], [-6.83, 2.13, 32.87], [-6.87, 4.85, 32.79], [-5.26, 4.82, 32.17], [-2.85, 2.17, 32.11], [-1.2, 3.51, 31.76], [-1.24, 0.8, 31.82], [-5.03, 0.76, 31.06], [-5.05, 3.48, 31.04], [-6.8, 2.05, 30.69], [-1.31, 4.9, 30.67], [-2.86, 4.83, 29.83], [-2.92, 2.12, 29.97], [-4.05, 0.73, 29.5], [-4.07, 3.5, 29.48], [-7.57, 5.16, 29.71], [-4.87, 2.09, 28.64], [-5.0, 4.84, 28.57], [-6.79, 4.73, 28.22], [-7.32, 0.4, 26.9], [-7.17, 3.11, 27.73], [-5.79, 2.01, 26.7]], "largest_force_eV_per_A": 0.045}, "run_times": ["structure search with the learned potential PET-MAD and D3 (115 atoms): 296 s on 16 vCPUs (AMD EPYC).", "r²SCAN+rVV10 potentials and edges of a bulk crystal in our DFT code, 2 runs (2 to 30 atoms): 3 to 7 s each on 16 vCPUs (AMD EPYC).", "HSE06 band edges of a bulk crystal in our DFT code (2 atoms): 8 s on 16 vCPUs (Intel Xeon).", "HSE06 band edges of a bulk crystal in our DFT code (30 atoms): 16 s on 60 vCPUs (AMD EPYC).", "r²SCAN+rVV10 relaxation of a slab in our DFT code, 3 runs (40 to 115 atoms): 29 to 362 s each on 16 vCPUs (Intel Xeon).", "r²SCAN+rVV10 single point of a slab in our DFT code, 3 runs (40 to 115 atoms): 46 to 149 s each on 16 vCPUs (Intel Xeon)."]}